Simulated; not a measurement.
{"material": "C2/m As₂Te₃(001) on P4₂/mnm GeO₂(100)", "family": "junctions of semiconductors and insulators", "design": {"substrate": "GeO2", "film": "As2Te3", "fit": 1}, "method": "One abrupt interface between two stoichiometric slabs in vacuum, at 0 K, with the film strained to the substrate. Each crystal was relaxed beforehand in r²SCAN+rVV10 in VASP. The learned potential PET-MAD ranked its faces and endings, and with D3 chose the arrangement, and but for a ferromagnet set the film's thinning and inner displacements and each slab's far face, which DFT holds as they are. r²SCAN+rVV10 in our DFT code (PAW, 480 eV, dipole correction) relaxed up to 6 Å on each side of the interface, and the same atoms of each slab alone, for up to three pairs of endings. The values are those of the pair with the highest work of separation less what its two cuts cost in the potential. Band edges are those of the unstrained bulk crystals in HSE06, plus any spin–orbit shift from r²SCAN in VASP, lined up by the atoms' potentials in each slab's middle, and followed to the interface along any field there.", "check_against_measurements": {"summary": "The valence offsets were compared with published measurements on 103 pairs, whatever face was measured, and the conduction offsets on 40, many of them derived from measured gaps. They were 0.91 and 0.93 eV off (root mean square). Half of the valence offsets were within 0.38 eV, but 19 missed by over 1 eV, and the worst by 3.9 eV. Sorted afterwards, those with a face that is said to be made neutral by a partly filled plane, or with a warning of a field, did no better than predicting no change, and those with a gap of over 6 eV were about 1.2 eV off. The work and the dipole are unchecked. About a fifth of the library was added after this comparison: most of its magnets, ordered alloys and semimetals, every crystal of over 24 atoms, and those with Pr, Nd or a noble gas.", "properties": {"valence offset": {"bar": "missed, with a mean error in a change of 0.92 eV, against a bar of 0.35 and 1.76 for predicting no change", "least_change_taken_as_resolved": "0.95 eV"}, "conduction offset": {"bar": "missed, with a mean error in a change of 0.70 eV, against a bar of 0.35 and 1.42 for predicting no change", "least_change_taken_as_resolved": "0.95 eV"}}}, "known_limit": "Our DFT code often warns that a k-mesh, which is shifted off Γ, lacks the crystal's symmetry. For 107 bulk crystals with that warning, the HSE06 gaps were within 0.1 eV of VASP's. Its effect on the slabs is untested.", "warnings": ["Spin–orbit coupling may close or invert As₂Te₃'s gap, which these edges don't allow for, so they may be out by a few tenths of an eV.", "Nothing tests whether the two crystals would react, or whether this interface could be grown. Other faces, endings or oxygen contents can give very different values."], "caution": "Some of these results are doubtful; see the notes after them.", "substrate": {"formula": "GeO2", "space_group": "P4_2/mnm", "lattice_lengths_A": [4.4, 4.4, 2.875], "face": "(100)", "cells_in_the_ending": 1, "outer_planes_before_relaxing": "O, Ge at 0.9 Å, O at 1.7 Å, O at 2.2 Å", "hse06_gap_eV": 3.75, "spin_orbit_coupling_included": true, "bare_ionisation_energy_eV": 9.57, "bare_electron_affinity_eV": 5.82}, "film": {"formula": "As2Te3", "space_group": "C2/m", "lattice_lengths_A": [14.653, 4.022, 10.022], "face": "(001)", "cells_in_the_ending": 1, "outer_planes_before_relaxing": "As, Te at 1.0 Å, Te at 1.5 Å, As at 3.0 Å", "hse06_gap_eV": 0.67, "spin_orbit_coupling_included": true, "bare_ionisation_energy_eV": 4.92, "bare_electron_affinity_eV": 4.26}, "fit": "3 cells of As₂Te₃(001) on 7 of GeO₂(100), with [130] along [02-1], in 88.5 Å² and 258 atoms; the film is strained by +3.1% and −2.8% in the plane and −0.6% along its normal", "values": {"valence_offset_eV": 3.95, "conduction_offset_eV": 0.87, "work_of_separation_J_per_m2": 0.23, "shortest_distance_across_A": 2.96, "interface_dipole_eV": -0.7, "alignment": "a broken gap (type III), with the lower conduction edge in GeO₂ and the higher valence edge in As₂Te₃"}, "standard_errors": {"valence_offset_eV": 0.2, "conduction_offset_eV": 0.2}, "definitions": {"valence_offset_eV": "The film's valence edge less the substrate's.", "conduction_offset_eV": "The film's conduction edge less the substrate's.", "work_of_separation_J_per_m2": "The energy to part the interface into two relaxed slabs, with the film still strained.", "shortest_distance_across_A": "The shortest distance between an atom of the substrate and one of the film.", "interface_dipole_eV": "How far joining raises the film's levels against the substrate's, from where a common vacuum level puts them.", "standard_errors": "Rough allowances for tied endings, a field in a slab or charge in r²SCAN's bands. They aren't statistical, and leave out the method's own error."}, "search": ["the learned potential PET-MAD, with D3's dispersion, relaxed 32 placings, and has a work of separation of 0.36 J/m² for this one", "GeO₂ ends, before relaxing and in one cell of its face, in O, Ge at 0.9 Å, O at 1.7 Å, O at 2.2 Å", "As₂Te₃ ends, before relaxing and in one cell of its face, in As, Te at 1.0 Å, Te at 1.5 Å, As at 3.0 Å"], "other_endings": [], "bonding": "shortest distance across 2.96 Å (As–O, the film's atom first); contacts within 1.17 times their covalent radii and 0.7 Å of both atoms' shortest: none", "structure": {"cell_A": [[2.875, 8.799, 0.0], [-8.626, 4.4, 0.0], [0.0, 0.0, 61.44]], "symbols": "O Ge O O Ge O O Ge O O Ge O O Ge O O Ge O O Ge O O Ge O O Ge O O Ge O O Ge O O Ge O O Ge O O Ge O O Ge O O Ge O O Ge O O Ge O O Ge O O Ge O O Ge O O Ge O O Ge O O Ge O O Ge O O Ge O O Ge O O Ge O O Ge O O Ge O O Ge O O Ge O O Ge O O Ge O O Ge O O Ge O O Ge O O Ge O O Ge O O Ge O O Ge O O Ge O O Ge O O Ge O O Ge O O Ge O O Ge O O Ge O O Ge O O Ge O O Ge O O Ge O O Ge O O Ge O O Ge O O Ge O As Te Te As Te Te As Te Te As As Te Te As Te Te As Te Te As As Te Te As Te Te As Te Te As As Te Te As Te Te As Te Te As As Te Te As Te Te As Te Te As As Te Te As Te Te As Te Te As As Te Te As Te Te As Te Te As As Te Te As Te Te As Te Te As As Te Te As Te Te As Te Te As", "substrate_atoms": 168, "positions_from_the_learned_potential_A": [[-5.75, 6.0, 6.63], [-4.31, 6.52, 7.6], [-5.75, 7.6, 8.37], [-4.31, 5.32, 8.99], [-5.75, 4.4, 9.8], [-4.31, 7.94, 10.64], [-5.75, 5.74, 11.15], [-4.31, 6.6, 12.0], [-5.75, 7.46, 12.86], [-4.31, 5.26, 13.35], [-5.75, 4.4, 14.2], [-4.31, 7.94, 15.06], [-5.75, 5.74, 15.55], [-4.31, 6.6, 16.4], [-5.75, 7.46, 17.26], [-4.31, 5.26, 17.75], [-5.75, 4.4, 18.6], [-4.31, 7.95, 19.47], [-5.75, 5.74, 19.98], [-4.31, 6.61, 20.79], [-5.74, 7.52, 21.64], [-4.31, 5.41, 22.25], [-5.76, 4.34, 22.99], [-4.31, 8.25, 24.02], [-5.75, 10.4, 6.63], [-4.31, 10.92, 7.6], [-5.75, 12.0, 8.37], [-4.31, 9.72, 8.99], [-5.75, 8.8, 9.8], [-4.31, 12.34, 10.64], [-5.75, 10.14, 11.15], [-4.31, 11.0, 12.0], [-5.75, 11.85, 12.86], [-4.31, 9.65, 13.35], [-5.75, 8.8, 14.2], [-4.31, 12.34, 15.06], [-5.75, 10.14, 15.55], [-4.31, 11.0, 16.4], [-5.75, 11.85, 17.26], [-4.31, 9.65, 17.75], [-5.75, 8.8, 18.6], [-4.31, 12.35, 19.47], [-5.75, 10.14, 19.98], [-4.31, 11.01, 20.8], [-5.75, 11.92, 21.65], [-4.31, 9.81, 22.24], [-5.74, 8.73, 22.98], [-7.19, 3.86, 24.01], [-2.88, 6.0, 6.63], [-1.44, 6.52, 7.6], [-2.88, 7.6, 8.37], [-1.44, 5.32, 8.99], [-2.88, 4.4, 9.8], [-1.44, 7.94, 10.64], [-2.88, 5.74, 11.15], [-1.44, 6.6, 12.0], [-2.88, 7.46, 12.86], [-1.44, 5.26, 13.35], [-2.88, 4.4, 14.2], [-1.44, 7.94, 15.06], [-2.88, 5.74, 15.55], [-1.44, 6.6, 16.4], [-2.88, 7.46, 17.26], [-1.44, 5.26, 17.75], [-2.88, 4.4, 18.6], [-1.44, 7.95, 19.48], [-2.87, 5.74, 19.98], [-1.44, 6.61, 20.8], [-2.88, 7.52, 21.65], [-1.44, 5.41, 22.24], [-2.87, 4.34, 22.98], [-1.44, 8.24, 24.02], [-2.88, 10.4, 6.63], [-1.44, 10.92, 7.6], [-5.75, 3.2, 8.37], [-1.44, 9.72, 8.99], [-2.88, 8.8, 9.8], [-4.31, 3.54, 10.64], [-2.88, 10.14, 11.15], [-1.44, 11.0, 12.0], [-5.75, 3.06, 12.86], [-1.44, 9.65, 13.35], [-2.88, 8.8, 14.2], [-4.31, 3.54, 15.06], [-2.88, 10.14, 15.55], [-1.44, 11.0, 16.4], [-5.75, 3.06, 17.26], [-1.44, 9.65, 17.75], [-2.88, 8.8, 18.6], [-4.31, 3.55, 19.48], [-2.88, 10.14, 19.98], [-4.31, 2.21, 20.8], [-5.75, 3.12, 21.65], [-1.44, 9.81, 22.25], [-2.87, 8.74, 23.0], [-4.31, 3.82, 24.0], [-0.0, 1.6, 6.63], [-7.19, 6.52, 7.6], [0.0, 3.2, 8.37], [-7.19, 5.32, 8.99], [0.0, 0.0, 9.8], [-7.19, 7.94, 10.64], [-0.0, 1.34, 11.15], [-7.19, 6.6, 12.0], [-0.0, 3.06, 12.86], [-7.19, 5.26, 13.35], [0.0, 0.0, 14.2], [-7.19, 7.94, 15.06], [-0.0, 1.34, 15.55], [-7.19, 6.6, 16.4], [-0.0, 3.06, 17.26], [-7.19, 5.26, 17.75], [0.0, 0.0, 18.6], [-7.19, 7.95, 19.47], [-0.0, 1.34, 19.98], [-7.19, 6.6, 20.79], [-0.0, 3.11, 21.63], [-7.19, 5.41, 22.23], [-5.76, 13.14, 23.0], [-7.18, 8.17, 23.96], [-0.0, 6.0, 6.63], [1.44, 6.52, 7.6], [0.0, 7.6, 8.37], [1.44, 5.32, 8.99], [0.0, 4.4, 9.8], [1.44, 7.94, 10.64], [-0.0, 5.74, 11.15], [1.44, 6.6, 12.0], [-0.0, 7.46, 12.86], [1.44, 5.26, 13.35], [-0.0, 4.4, 14.2], [1.44, 7.94, 15.06], [-0.0, 5.74, 15.55], [1.44, 6.6, 16.4], [-0.0, 7.46, 17.26], [1.44, 5.26, 17.75], [-0.0, 4.4, 18.6], [1.44, 7.95, 19.48], [0.0, 5.74, 19.99], [1.44, 6.61, 20.8], [0.0, 7.52, 21.65], [1.44, 5.42, 22.26], [0.01, 4.33, 22.97], [1.44, 8.22, 24.01], [-2.88, 1.6, 6.63], [-1.44, 2.12, 7.6], [-2.88, 3.2, 8.37], [-1.44, 0.92, 8.99], [0.0, 8.8, 9.8], [-1.44, 3.54, 10.64], [-0.0, 10.14, 11.15], [-1.44, 2.2, 12.0], [-2.88, 3.06, 12.86], [-1.44, 0.86, 13.35], [-0.0, 8.8, 14.2], [-1.44, 3.54, 15.06], [-0.0, 10.14, 15.55], [-1.44, 2.2, 16.4], [-2.88, 3.06, 17.26], [-1.44, 0.86, 17.75], [-0.0, 8.8, 18.6], [-1.44, 3.55, 19.47], [-0.0, 10.14, 19.98], [-1.44, 2.2, 20.79], [-2.87, 3.12, 21.64], [-1.44, 1.01, 22.25], [0.0, 8.73, 23.01], [-1.42, 3.83, 23.99], [-2.99, 4.19, 54.81], [-7.73, 5.01, 54.0], [-0.7, 3.97, 53.38], [2.1, 7.96, 52.04], [-1.74, 1.46, 50.92], [-4.25, 12.18, 50.29], [-8.09, 5.7, 49.18], [-0.47, 3.77, 47.72], [1.8, 8.56, 47.28], [-1.98, 2.01, 46.25], [-4.35, 12.39, 44.99], [-8.14, 5.84, 43.99], [-1.08, 4.77, 43.53], [1.75, 8.72, 42.07], [-2.07, 2.24, 40.96], [-7.47, 4.1, 40.37], [0.22, 2.03, 39.25], [-0.79, 4.5, 37.79], [1.48, 9.29, 37.35], [-2.3, 2.74, 36.32], [-7.54, 4.32, 35.06], [0.16, 2.17, 34.06], [-6.19, 11.36, 33.6], [1.44, 9.45, 32.14], [-2.42, 2.95, 31.06], [-7.8, 4.86, 30.45], [-0.13, 2.78, 29.3], [-1.16, 5.28, 28.08], [-1.82, 1.34, 27.35], [-2.72, 3.65, 26.56], [-3.95, 11.52, 54.81], [-0.07, 7.95, 54.0], [-4.53, 2.5, 53.38], [-1.73, 6.49, 52.04], [-2.69, 8.79, 50.92], [0.54, 6.32, 50.29], [-0.42, 8.63, 49.18], [-4.3, 2.3, 47.72], [-2.04, 7.09, 47.28], [-2.94, 9.35, 46.25], [0.44, 6.52, 44.99], [-0.48, 8.77, 43.99], [-4.92, 3.3, 43.53], [-2.08, 7.25, 42.07], [-3.03, 9.57, 40.96], [0.2, 7.04, 40.37], [-0.74, 9.36, 39.25], [-4.62, 3.03, 37.79], [-2.36, 7.82, 37.35], [-3.26, 10.07, 36.32], [0.12, 7.25, 35.06], [-0.79, 9.5, 34.06], [-1.4, 5.5, 33.6], [-2.4, 7.98, 32.14], [-3.38, 10.27, 31.06], [-0.11, 7.81, 30.44], [-1.1, 10.09, 29.28], [-5.07, 3.76, 27.92], [-2.73, 8.55, 27.41], [-3.59, 10.81, 26.42], [0.85, 5.66, 54.81], [-3.9, 6.48, 54.0], [-5.49, 9.83, 53.38], [-5.57, 5.03, 52.04], [-6.53, 7.33, 50.92], [-3.29, 4.85, 50.29], [-4.26, 7.16, 49.18], [-5.26, 9.63, 47.72], [-5.87, 5.63, 47.28], [-6.77, 7.88, 46.25], [-3.39, 5.05, 44.99], [-4.31, 7.3, 43.99], [-5.87, 10.63, 43.53], [-5.91, 5.79, 42.07], [-6.87, 8.1, 40.96], [-3.64, 5.57, 40.37], [-4.57, 7.89, 39.25], [-5.58, 10.36, 37.79], [-6.19, 6.36, 37.35], [-7.09, 8.61, 36.32], [-3.71, 5.78, 35.06], [-4.63, 8.03, 34.06], [-5.23, 4.03, 33.6], [-6.23, 6.52, 32.14], [1.41, 4.42, 31.06], [-3.99, 6.33, 30.42], [-4.92, 8.63, 29.25], [-5.87, 11.16, 27.85], [-6.61, 7.21, 27.33], [1.08, 5.11, 26.52]], "relaxed_positions_A": [[-5.75, 6.0, 6.63], [-4.31, 6.52, 7.6], [-5.75, 7.6, 8.37], [-4.31, 5.32, 8.99], [-5.75, 4.4, 9.8], [-4.31, 7.94, 10.64], [-5.75, 5.74, 11.15], [-4.31, 6.6, 12.0], [-5.75, 7.46, 12.86], [-4.31, 5.26, 13.35], [-5.75, 4.4, 14.2], [-4.31, 7.94, 15.06], [-5.75, 5.74, 15.55], [-4.31, 6.6, 16.4], [-5.75, 7.46, 17.26], [-4.31, 5.26, 17.75], [-5.75, 4.4, 18.6], [-4.31, 7.94, 19.45], [-5.75, 5.74, 19.96], [-4.31, 6.6, 20.8], [-5.75, 7.52, 21.6], [-4.31, 5.4, 22.23], [-5.76, 4.33, 22.99], [-4.31, 8.2, 23.98], [-5.75, 10.4, 6.63], [-4.31, 10.92, 7.6], [-5.75, 12.0, 8.37], [-4.31, 9.72, 8.99], [-5.75, 8.8, 9.8], [-4.31, 12.34, 10.64], [-5.75, 10.14, 11.15], [-4.31, 11.0, 12.0], [-5.75, 11.85, 12.86], [-4.31, 9.65, 13.35], [-5.75, 8.8, 14.2], [-4.31, 12.34, 15.06], [-5.75, 10.14, 15.55], [-4.31, 11.0, 16.4], [-5.75, 11.85, 17.26], [-4.31, 9.65, 17.75], [-5.75, 8.8, 18.6], [-4.31, 12.34, 19.45], [-5.75, 10.13, 19.97], [-4.31, 11.0, 20.8], [-5.75, 11.91, 21.63], [-4.31, 9.79, 22.23], [-5.74, 8.71, 22.99], [-7.19, 3.83, 23.98], [-2.88, 6.0, 6.63], [-1.44, 6.52, 7.6], [-2.88, 7.6, 8.37], [-1.44, 5.32, 8.99], [-2.88, 4.4, 9.8], [-1.44, 7.94, 10.64], [-2.88, 5.74, 11.15], [-1.44, 6.6, 12.0], [-2.88, 7.46, 12.86], [-1.44, 5.26, 13.35], [-2.88, 4.4, 14.2], [-1.44, 7.94, 15.06], [-2.88, 5.74, 15.55], [-1.44, 6.6, 16.4], [-2.88, 7.46, 17.26], [-1.44, 5.26, 17.75], [-2.88, 4.4, 18.6], [-1.44, 7.94, 19.45], [-2.87, 5.74, 19.96], [-1.44, 6.6, 20.8], [-2.87, 7.52, 21.62], [-1.44, 5.4, 22.23], [-2.88, 4.33, 22.99], [-1.44, 8.19, 23.98], [-2.88, 10.4, 6.63], [-1.44, 10.92, 7.6], [-5.75, 3.2, 8.37], [-1.44, 9.72, 8.99], [-2.88, 8.8, 9.8], [-4.31, 3.54, 10.64], [-2.88, 10.14, 11.15], [-1.44, 11.0, 12.0], [-5.75, 3.06, 12.86], [-1.44, 9.65, 13.35], [-2.88, 8.8, 14.2], [-4.31, 3.54, 15.06], [-2.88, 10.14, 15.55], [-1.44, 11.0, 16.4], [-5.75, 3.06, 17.26], [-1.44, 9.65, 17.75], [-2.88, 8.8, 18.6], [-4.31, 3.54, 19.45], [-2.88, 10.14, 19.97], [-4.32, 2.2, 20.81], [-5.76, 3.11, 21.63], [-1.44, 9.8, 22.24], [-2.87, 8.72, 23.01], [-4.32, 3.8, 23.97], [-0.0, 1.6, 6.63], [-7.19, 6.52, 7.6], [0.0, 3.2, 8.37], [-7.19, 5.32, 8.99], [0.0, 0.0, 9.8], [-7.19, 7.94, 10.64], [-0.0, 1.34, 11.15], [-7.19, 6.6, 12.0], [0.0, 3.06, 12.86], [-7.19, 5.26, 13.35], [0.0, 0.0, 14.2], [-7.19, 7.94, 15.06], [0.0, 1.34, 15.55], [-7.19, 6.6, 16.4], [0.0, 3.06, 17.26], [-7.19, 5.26, 17.75], [0.0, 0.0, 18.6], [-7.19, 7.94, 19.45], [-0.01, 1.33, 19.96], [-7.19, 6.59, 20.79], [-0.0, 3.12, 21.61], [-7.19, 5.4, 22.22], [-5.76, 13.13, 23.0], [-7.18, 8.12, 23.92], [-0.0, 6.0, 6.63], [1.44, 6.52, 7.6], [0.0, 7.6, 8.37], [1.44, 5.32, 8.99], [0.0, 4.4, 9.8], [1.44, 7.94, 10.64], [-0.0, 5.74, 11.15], [1.44, 6.6, 12.0], [0.0, 7.46, 12.86], [1.44, 5.26, 13.35], [0.0, 4.4, 14.2], [1.44, 7.94, 15.06], [0.0, 5.74, 15.55], [1.44, 6.6, 16.4], [0.0, 7.46, 17.26], [1.44, 5.26, 17.75], [0.0, 4.4, 18.6], [1.44, 7.94, 19.45], [-0.0, 5.74, 19.97], [1.44, 6.6, 20.81], [-0.0, 7.52, 21.63], [1.44, 5.4, 22.24], [0.01, 4.32, 22.98], [1.44, 8.18, 23.98], [-2.88, 1.6, 6.63], [-1.44, 2.12, 7.6], [-2.88, 3.2, 8.37], [-1.44, 0.92, 8.99], [0.0, 8.8, 9.8], [-1.44, 3.54, 10.64], [-0.0, 10.14, 11.15], [-1.44, 2.2, 12.0], [-2.88, 3.06, 12.86], [-1.44, 0.86, 13.35], [0.0, 8.8, 14.2], [-1.44, 3.54, 15.06], [0.0, 10.14, 15.55], [-1.44, 2.2, 16.4], [-2.88, 3.06, 17.26], [-1.44, 0.86, 17.75], [0.0, 8.8, 18.6], [-1.44, 3.54, 19.45], [-0.0, 10.13, 19.97], [-1.44, 2.19, 20.8], [-2.88, 3.12, 21.62], [-1.44, 1.0, 22.24], [0.0, 8.72, 23.02], [-1.43, 3.79, 23.97], [-3.02, 4.21, 54.78], [-7.76, 5.03, 53.96], [-0.73, 3.99, 53.35], [2.07, 7.98, 52.01], [-1.77, 1.48, 50.89], [-4.28, 12.21, 50.26], [-8.12, 5.72, 49.15], [-0.5, 3.79, 47.69], [1.76, 8.58, 47.25], [-2.01, 2.04, 46.22], [-4.38, 12.41, 44.96], [-8.18, 5.86, 43.96], [-1.11, 4.79, 43.5], [1.72, 8.74, 42.04], [-2.1, 2.26, 40.93], [-7.5, 4.13, 40.34], [0.19, 2.05, 39.22], [-0.82, 4.52, 37.76], [1.45, 9.31, 37.32], [-2.33, 2.76, 36.29], [-7.58, 4.34, 35.03], [0.13, 2.19, 34.03], [-6.22, 11.38, 33.57], [1.4, 9.47, 32.11], [-2.42, 2.97, 30.98], [-7.83, 4.86, 30.43], [-0.13, 2.75, 29.27], [-1.17, 5.28, 28.14], [-1.84, 1.35, 27.28], [-2.76, 3.68, 26.61], [-3.98, 11.55, 54.78], [-0.1, 7.97, 53.96], [-4.56, 2.52, 53.35], [-1.76, 6.51, 52.01], [-2.72, 8.81, 50.89], [0.51, 6.34, 50.26], [-0.45, 8.65, 49.15], [-4.34, 2.32, 47.69], [-2.07, 7.12, 47.25], [-2.97, 9.37, 46.22], [0.41, 6.54, 44.96], [-0.51, 8.79, 43.96], [-4.95, 3.32, 43.5], [-2.11, 7.28, 42.04], [-3.06, 9.59, 40.93], [0.17, 7.06, 40.34], [-0.77, 9.38, 39.22], [-4.65, 3.05, 37.76], [-2.39, 7.84, 37.32], [-3.29, 10.1, 36.29], [0.09, 7.27, 35.03], [-0.83, 9.52, 34.03], [-1.43, 5.52, 33.57], [-2.43, 8.0, 32.11], [-3.38, 10.29, 30.99], [-0.15, 7.81, 30.42], [-1.1, 10.08, 29.26], [-5.06, 3.78, 28.03], [-2.75, 8.58, 27.37], [-3.64, 10.87, 26.5], [0.82, 5.68, 54.78], [-3.93, 6.5, 53.96], [-5.52, 9.85, 53.35], [-5.6, 5.05, 52.01], [-6.56, 7.35, 50.89], [-3.32, 4.87, 50.26], [-4.29, 7.18, 49.15], [-5.29, 9.66, 47.69], [-5.9, 5.65, 47.25], [-6.81, 7.9, 46.22], [-3.42, 5.08, 44.96], [-4.34, 7.33, 43.96], [-5.9, 10.66, 43.5], [-5.94, 5.81, 42.04], [-6.9, 8.12, 40.93], [-3.67, 5.59, 40.34], [-4.61, 7.91, 39.22], [-5.61, 10.39, 37.76], [-6.22, 6.38, 37.32], [-7.12, 8.63, 36.29], [-3.74, 5.8, 35.03], [-4.66, 8.06, 34.03], [-5.26, 4.05, 33.57], [-6.26, 6.54, 32.11], [1.4, 4.43, 30.97], [-4.01, 6.33, 30.4], [-4.92, 8.61, 29.24], [-5.93, 11.15, 27.97], [-6.62, 7.21, 27.29], [1.05, 5.13, 26.57]], "largest_force_eV_per_A": 0.085}, "notes_on_the_results": {"warnings": ["In r²SCAN's narrower gaps the two crystals' bands overlap, so charge that passes between them may make the offsets too small."]}, "run_times": ["structure search with the learned potential PET-MAD and D3 (258 atoms): 1,345 s on 16 vCPUs (AMD EPYC).", "r²SCAN+rVV10 potentials and edges of a bulk crystal in our DFT code, 2 runs (6 to 10 atoms): 4 to 6 s each on 16 vCPUs (AMD EPYC).", "HSE06 band edges of a bulk crystal in our DFT code, 2 runs (6 to 10 atoms): 5 to 19 s each on 16 vCPUs (AMD EPYC).", "r²SCAN+rVV10 relaxation of a slab in our DFT code, 3 runs (90 to 258 atoms): 109 to 1,582 s each on 16 vCPUs (AMD EPYC).", "r²SCAN+rVV10 single point of a slab in our DFT code, 3 runs (90 to 258 atoms): 50 to 298 s each on 16 vCPUs (AMD EPYC, Intel Xeon)."]}